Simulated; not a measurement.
{"series": "Single impacts of F at 5 eV on a rearranged form of amorphous SiO₂ with F, along the normal", "what_changes": "the aim", "about": "These values are gathered from the members' own records, and the series may have further members that aren't given here. A pair of members is compared in the methods that have both. The methods disagree on it if two put it in opposite orders, each by more than any stated margin, and it's otherwise too close to tell if one is within that margin. Signs are counted likewise. A percentage is null where the mean size is within the margin. Agreement between methods doesn't show that they're right.", "quantities": [{"quantity": "the share of its energy that the projectile takes away, in %", "methods_and_checks": ["Each value is from one trajectory of a neutral atom into a slab at rest, by Born–Oppenheimer dynamics in VASP in the functional that is named. It hasn't been checked against measurements. The periodic cells are small, which can change what leaves and the damage. Such cells were tested against much larger ones with Ar, on a learned potential. Where either cell lost an atom off its top, both lost as many in about 70%. The counts of broken bonds differed by 28% of their mean. Bonds are judged by distance."], "members": [{"member": "a point 0.1 Å from the highest Si atom", "note": "In r²SCAN: The F stays, and once relaxed lies 1.9 Å above the host's top, bonded to 1 Si (1.58 Å). Nothing leaves within 236 fs. Once relaxed, atoms of the slab that have moved by over 1 Å: 1 Si (it began 0.4 Å beneath the host's top). The furthest move is 1.07 Å. Bonds between its remaining atoms that are broken: 1 Si–O. New ones: none.", "r²SCAN": 0.0}, {"member": "point 1 of an evenly scattered sequence", "note": "In r²SCAN: The F stays, and once relaxed lies 0.6 Å beneath the host's top, bonded to 1 Si (1.60 Å). Nothing leaves within 235 fs. Once relaxed, atoms of the slab that have moved by over 1 Å: 1 F (it began 1.4 Å beneath the host's top). The furthest move is 1.30 Å. Bonds between its remaining atoms that are broken: none. New ones: none.", "r²SCAN": 0.0}]}, {"quantity": "the projectile's greatest depth beneath the host's highest atom, in Å", "methods_and_checks": ["Each value is from one trajectory of a neutral atom into a slab at rest, by Born–Oppenheimer dynamics in VASP in the functional that is named. It hasn't been checked against measurements."], "members": [{"member": "a point 0.1 Å from the highest Si atom", "r²SCAN": -0.71}, {"member": "point 1 of an evenly scattered sequence", "r²SCAN": 1.31}]}, {"quantity": "the greatest kinetic energy of any of the slab's atoms, in eV", "methods_and_checks": ["Each value is from one trajectory of a neutral atom into a slab at rest, by Born–Oppenheimer dynamics in VASP in the functional that is named. It hasn't been checked against measurements."], "members": [{"member": "a point 0.1 Å from the highest Si atom", "r²SCAN": 2.56}, {"member": "point 1 of an evenly scattered sequence", "r²SCAN": 3.51}]}, {"quantity": "the potential energy at the step with the greatest force on the projectile, in eV", "methods_and_checks": ["Single points in VASP on structures from one r²SCAN trajectory for each member, counted from the slab at rest and the projectile far away. All the methods share those structures, and what an impact leaves is partly chance, so their agreement doesn't make a jump between members a trend. No such energy has been checked against a measurement."], "members": [{"member": "a point 0.1 Å from the highest Si atom", "r²SCAN": 1.69, "r²SCAN+rVV10": 1.64, "PBEsol": 1.24, "RPBE": 1.78}, {"member": "point 1 of an evenly scattered sequence", "r²SCAN": 2.27, "r²SCAN+rVV10": 2.21, "PBEsol": 1.8, "RPBE": 2.4}], "agreement": {"margin": 0.2, "all methods": {"on_each_member's_sign": {"agree": 2, "disagree": 0}, "on_each_pair's_order": {"agree": 1, "disagree": 0}}, "r²SCAN+rVV10 against r²SCAN": {"on_each_member's_sign": {"agree": 2, "disagree": 0}, "on_each_pair's_order": {"agree": 1, "disagree": 0}, "mean_difference": -0.055, "mean_absolute_difference_as_percent_of_the_mean_size": 2.8, "mean_absolute_difference_in_changes_between_members_as_percent_of_their_mean_size": 1.7}, "PBEsol against r²SCAN": {"on_each_member's_sign": {"agree": 2, "disagree": 0}, "on_each_pair's_order": {"agree": 1, "disagree": 0}, "mean_difference": -0.46, "mean_absolute_difference_as_percent_of_the_mean_size": 23.2, "mean_absolute_difference_in_changes_between_members_as_percent_of_their_mean_size": 3.4}, "RPBE against r²SCAN": {"on_each_member's_sign": {"agree": 2, "disagree": 0}, "on_each_pair's_order": {"agree": 1, "disagree": 0}, "mean_difference": 0.11, "mean_absolute_difference_as_percent_of_the_mean_size": 5.6, "mean_absolute_difference_in_changes_between_members_as_percent_of_their_mean_size": 6.9}}}, {"quantity": "the lasting energy of the relaxed slab and of all that left it, in eV", "methods_and_checks": ["Single points in VASP on structures from one r²SCAN trajectory for each member, counted from the slab at rest and the projectile far away. All the methods share those structures, and what an impact leaves is partly chance, so their agreement doesn't make a jump between members a trend. No such energy has been checked against a measurement. The periodic cells are small, which can change what leaves and the damage. Such cells were tested against much larger ones with Ar, on a learned potential. Where either cell lost an atom off its top, both lost as many in about 70%. The counts of broken bonds differed by 28% of their mean. Bonds are judged by distance."], "members": [{"member": "a point 0.1 Å from the highest Si atom", "r²SCAN": -1.25, "r²SCAN+rVV10": -1.23, "PBEsol": -1.33, "RPBE": -1.28}, {"member": "point 1 of an evenly scattered sequence", "r²SCAN": -0.65, "r²SCAN+rVV10": -0.71, "PBEsol": -1.18, "RPBE": -0.6}], "agreement": {"margin": 0.3, "all methods": {"on_each_member's_sign": {"agree": 2, "disagree": 0}, "on_each_pair's_order": {"agree": 0, "disagree": 0, "too_close_to_tell": 1}}, "r²SCAN+rVV10 against r²SCAN": {"on_each_member's_sign": {"agree": 2, "disagree": 0}, "on_each_pair's_order": {"agree": 1, "disagree": 0}, "mean_difference": -0.02, "mean_absolute_difference_as_percent_of_the_mean_size": 4.2, "mean_absolute_difference_in_changes_between_members_as_percent_of_their_mean_size": 13.3}, "PBEsol against r²SCAN": {"on_each_member's_sign": {"agree": 2, "disagree": 0}, "on_each_pair's_order": {"agree": 0, "disagree": 0, "too_close_to_tell": 1}, "mean_difference": -0.305, "mean_absolute_difference_as_percent_of_the_mean_size": 32.1, "mean_absolute_difference_in_changes_between_members_as_percent_of_their_mean_size": 75.0}, "RPBE against r²SCAN": {"on_each_member's_sign": {"agree": 2, "disagree": 0}, "on_each_pair's_order": {"agree": 1, "disagree": 0}, "mean_difference": 0.01, "mean_absolute_difference_as_percent_of_the_mean_size": 4.2, "mean_absolute_difference_in_changes_between_members_as_percent_of_their_mean_size": 13.3}}}]}